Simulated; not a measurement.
{"series": "Adsorption of the methylaluminium chlorides on β-Si₃N₄(0001) with 6.0 NH₂ and 6.0 NH per nm², beyond DFT", "what_changes": "the number of Cl", "about": "These values are gathered from the members' own records, and the series may have further members that aren't given here. A pair of members is compared in the methods that have both. The methods disagree on it if two put it in opposite orders, each by more than any stated margin, and it's otherwise too close to tell if one is within that margin. Signs are counted likewise. A percentage is null where the mean size is within the margin. Agreement between methods doesn't show that they're right.", "quantities": [{"quantity": "adsorption energy, in eV", "methods_and_checks": ["Plane-wave PAW DFT, with one adsorbate in a periodic slab's cell. A learned potential proposed the poses, r²SCAN+rVV10 relaxed the best, and the other functionals took its lowest structure, which they relaxed again on metals and left as it was elsewhere, so another form may be lower in them. Each value is for the lowest structure found in which the adsorbate stays whole, counted from the clean slab and the free adsorbate, and is negative for binding. A member that reacted in every start, or in effect in its lowest structure, is missing. Reactions weren't searched for and no barrier was calculated, so a member with no remark on a lower product may be only metastable too. Members can also differ in their cell, as each one's coverage shows, and unlike surfaces in their slab's thickness and in how fully they're ended. The methods beyond DFT are single points on r²SCAN+rVV10's structures. The RPA takes the whole slab and PBEsol's orbitals, and rSE adds renormalised single excitations. A CCSD(T)-corrected value is RPA+rSE's on the slab, or failing that r²SCAN+rVV10's, plus CCSD(T)'s difference from it on a capped cluster."], "members": [{"member": "AlMe3", "note": "0.7 per nm²; Al bonded to the surface's N at 2.03 Å; counted from the monomer, though its vapour can be largely dimers; in r²SCAN+rVV10 its class is unchecked against measurements; in CCSD(T) its class is unchecked against measurements", "CCSD(T)-corrected": -1.39, "RPA+rSE": -1.4, "RPA": -1.27, "r²SCAN+rVV10": -1.48, "rev-vdW-DF2": -1.29, "RPBE-D3": -1.37, "HSE06-D3": -1.56, "ωB97M-V": -1.45}, {"member": "AlMe2Cl", "note": "0.7 per nm²; Al bonded to the surface's N at 1.99 Å, hydrogen-bonded; counted from the monomer, though its vapour can be largely dimers; in r²SCAN+rVV10 its class is unchecked against measurements; in CCSD(T) its class is unchecked against measurements", "CCSD(T)-corrected": -1.69, "RPA+rSE": -1.69, "RPA": -1.57, "r²SCAN+rVV10": -1.78, "rev-vdW-DF2": -1.6, "RPBE-D3": -1.65, "HSE06-D3": -1.9, "ωB97M-V": -1.75}, {"member": "AlCl3", "note": "0.7 per nm²; Al bonded to the surface's N at 1.92 Å; counted from the monomer, though its vapour can be largely dimers; in r²SCAN+rVV10 its class is unchecked against measurements; in CCSD(T) its class is unchecked against measurements", "CCSD(T)-corrected": -2.3, "RPA+rSE": -2.27, "RPA": -2.17, "r²SCAN+rVV10": -2.4, "rev-vdW-DF2": -2.18, "RPBE-D3": -2.24, "HSE06-D3": -2.56, "ωB97M-V": -2.38}], "agreement": {"margin": 0.05, "all methods": {"on_each_member's_sign": {"agree": 3, "disagree": 0}, "on_each_pair's_order": {"agree": 3, "disagree": 0}}, "RPA+rSE against CCSD(T)-corrected": {"on_each_member's_sign": {"agree": 3, "disagree": 0}, "on_each_pair's_order": {"agree": 3, "disagree": 0}, "mean_difference": 0.00667, "mean_absolute_difference_as_percent_of_the_mean_size": 0.7, "mean_absolute_difference_in_changes_between_members_as_percent_of_their_mean_size": 4.4}, "RPA against CCSD(T)-corrected": {"on_each_member's_sign": {"agree": 3, "disagree": 0}, "on_each_pair's_order": {"agree": 3, "disagree": 0}, "mean_difference": 0.123, "mean_absolute_difference_as_percent_of_the_mean_size": 6.9, "mean_absolute_difference_in_changes_between_members_as_percent_of_their_mean_size": 1.1}, "r²SCAN+rVV10 against CCSD(T)-corrected": {"on_each_member's_sign": {"agree": 3, "disagree": 0}, "on_each_pair's_order": {"agree": 3, "disagree": 0}, "mean_difference": -0.0933, "mean_absolute_difference_as_percent_of_the_mean_size": 5.2, "mean_absolute_difference_in_changes_between_members_as_percent_of_their_mean_size": 1.1}, "rev-vdW-DF2 against CCSD(T)-corrected": {"on_each_member's_sign": {"agree": 3, "disagree": 0}, "on_each_pair's_order": {"agree": 3, "disagree": 0}, "mean_difference": 0.103, "mean_absolute_difference_as_percent_of_the_mean_size": 5.8, "mean_absolute_difference_in_changes_between_members_as_percent_of_their_mean_size": 3.3}, "RPBE-D3 against CCSD(T)-corrected": {"on_each_member's_sign": {"agree": 3, "disagree": 0}, "on_each_pair's_order": {"agree": 3, "disagree": 0}, "mean_difference": 0.04, "mean_absolute_difference_as_percent_of_the_mean_size": 2.2, "mean_absolute_difference_in_changes_between_members_as_percent_of_their_mean_size": 4.4}, "HSE06-D3 against CCSD(T)-corrected": {"on_each_member's_sign": {"agree": 3, "disagree": 0}, "on_each_pair's_order": {"agree": 3, "disagree": 0}, "mean_difference": -0.213, "mean_absolute_difference_as_percent_of_the_mean_size": 11.9, "mean_absolute_difference_in_changes_between_members_as_percent_of_their_mean_size": 9.9}, "ωB97M-V against CCSD(T)-corrected": {"on_each_member's_sign": {"agree": 3, "disagree": 0}, "on_each_pair's_order": {"agree": 3, "disagree": 0}, "mean_difference": -0.0667, "mean_absolute_difference_as_percent_of_the_mean_size": 3.7, "mean_absolute_difference_in_changes_between_members_as_percent_of_their_mean_size": 2.2}}}]}